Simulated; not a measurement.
{"material": "Pmmn Ag₃Sn(001) on P-3m1 HfS₂(0001)", "family": "metals on semiconductors and insulators", "design": {"substrate": "HfS2", "film": "Ag3Sn", "fit": 1}, "method": "One abrupt interface between two stoichiometric slabs in vacuum, at 0 K, with the film strained to the substrate. Indices are on the axes of each space group's standard setting. Each crystal was relaxed beforehand in r²SCAN+rVV10 in VASP. The learned potential PET-MAD ranked its faces and endings, and with D3 chose the arrangement, and but for magnetic metals and some other magnets set the film's thinning and inner displacements and each slab's far face, which DFT holds as they are. r²SCAN+rVV10 in our DFT code (PAW, 480 eV, dipole correction) relaxed up to 6 Å on each side of the interface, and the same atoms of each slab alone, for up to three pairs of endings. The values are those of the pair with the highest work of separation less the cost of its two cuts, which is the potential's less what the bare slabs gain in DFT. Band edges are those of the unstrained bulk crystals in HSE06, plus any spin–orbit shift from r²SCAN in VASP, lined up by the atoms' potentials in each slab's middle, and followed to the interface along any field there.", "check_against_measurements": {"summary": "The barriers were compared with published measurements on 249 pairs, whatever face was measured and with a pair's two barriers related by its measured gap, and were 0.45 eV off for electrons and 0.53 for holes (root mean square), with the largest misses on wide gaps. Their differences between two substrates under one metal beat predicting none, though for electrons only narrowly without the gaps of over 5 eV, but those between two metals on one substrate didn't: they were 0.44 eV off against 0.38, though 70% of those measured at 0.2 eV or more had the right sign. The works were compared with those of 62 pairs, mostly from liquid drops on ceramics or glass and then raised by 28% (the median by which the solid metals' calculated surface energies exceed their liquids' measured surface tensions), and were 0.76 J/m² too high on average, most of all on nitrides, SiC and diamond, and their differences were worse than predicting none (1.04 against 0.54 J/m²). The dipole is unchecked. Where two metals' barriers were calculated to differ by 0.65 eV or more, the measured difference was typically a third of that, so a ranking of metals is the calculation's, and may not hold in real contacts. The 25 electron barriers that were calculated at 0.6 eV or less, with 1.5 eV or more for holes, were 0.5 eV too low on average. About a fifth of the library was added after this comparison: most of its magnets, ordered alloys and semimetals, every crystal of over 24 atoms, and those with Pr, Nd or a noble gas. Eleven electron barriers with those metals, seven of them Cr's, were then 0.77 eV off, or 0.43 without Cr on BN, which was 2.2 eV too low. Three more were stopped unfinished.", "properties": {"electron barrier": {"bar": "missed, with an error in a change of substrate of 0.63 eV, against a bar of 0.40 and 1.31 for predicting no change", "least_change_taken_as_resolved": "0.65 eV"}, "hole barrier": {"bar": "missed, with an error in a change of substrate of 0.80 eV, against a bar of 0.40 and 1.71 for predicting no change", "least_change_taken_as_resolved": "0.8 eV"}}, "failed": {"a barrier's change between two metals on one substrate": "an error of 0.44 eV, against a bar of 0.40 and 0.38 for predicting no change", "work of separation": "an error in a change of 1.04 J/m², against a bar of 0.45 and 0.54 for predicting no change"}}, "known_limit": "Against measurements of liquid metals on crystals with a gap, this method's works of separation did worse than predicting no change. They are those of ideal, clean faces, and can be many times the measured ones, above all on diamond, SiC and nitrides.", "warnings": ["Nothing tests how far the two crystals would react in time, or whether this interface could be grown. Other faces, endings or oxygen contents can give very different values."], "caution": "Some of these results are doubtful; see the notes after them.", "substrate": {"formula": "HfS2", "space_group": "P-3m1", "lattice_lengths_A": [3.63, 3.63, 5.885], "face": "(0001)", "cells_in_the_ending": 1, "outer_planes_before_relaxing": "S, Hf at 1.4 Å, S at 2.9 Å", "on_the_relaxed_bare_face": "each element's outermost atom lies at a depth of 0.0 Å for S and 1.4 Å for Hf", "hse06_gap_eV": 1.85, "r2scan_rvv10_gap_without_spin_orbit_coupling_eV": 1.33, "spin_orbit_coupling_included": true, "bare_ionisation_energy_eV": 6.81, "bare_electron_affinity_eV": 4.96}, "film": {"formula": "Ag3Sn", "space_group": "Pmmn", "lattice_lengths_A": [4.764, 6.022, 5.165], "face": "(001)", "cells_in_the_ending": 1, "outer_planes_before_relaxing": "AgSn, Ag₂ at 0.9 Å, Ag₂ at 2.6 Å", "on_the_relaxed_bare_face": "each element's outermost atom lies at a depth of 0.0 Å for Sn and 0.3 Å for Ag", "note": "The lattice lengths are the unstrained crystal's, and the bare levels the strained film's.", "bare_work_function_eV": 4.36}, "fit": "3 cells of Ag₃Sn(001) on 8 of HfS₂(0001), with [010] along [1-100], in 91.3 Å² and 168 atoms; the film is strained by +4.4% and +1.6% in the plane and −3.8% along its normal", "values": {"electron_barrier_eV": 0.24, "hole_barrier_eV": 1.6, "work_of_separation_J_per_m2": 0.5, "shortest_distance_across_A": 2.62, "interface_dipole_eV": -0.84}, "standard_errors": {"electron_barrier_eV": 0.2, "hole_barrier_eV": 0.2, "interface_dipole_eV": 0.2}, "definitions": {"electron_barrier_eV": "The substrate's conduction edge less the Fermi level.", "hole_barrier_eV": "The Fermi level less the substrate's valence edge.", "work_of_separation_J_per_m2": "The energy to part the interface into two relaxed slabs, with the film still strained.", "shortest_distance_across_A": "The shortest distance between an atom of the substrate and one of the film.", "interface_dipole_eV": "How far joining raises the film's levels against the substrate's, from where a common vacuum level puts them.", "standard_errors": "Rough allowances for tied endings, a field in a slab, charge in r²SCAN's bands or a semimetal's gap on the k-mesh. They aren't statistical, and leave out the method's own error."}, "search": ["the learned potential PET-MAD, with D3's dispersion, relaxed 32 placings, and has a work of separation of 0.63 J/m² for this one", "HfS₂ ends, before relaxing and in one cell of its face, in S, Hf at 1.4 Å, S at 2.9 Å", "Ag₃Sn ends, before relaxing and in one cell of its face, in AgSn, Ag₂ at 0.9 Å, Ag₂ at 2.6 Å"], "other_endings": [], "bonding": "shortest distance across 2.62 Å (Ag–S, the film's atom first); contacts within 1.17 times their covalent radii and 0.7 Å of both atoms' shortest: Ag–S 3.3 per nm² at 2.62–2.83 Å, Sn–S 2.2 per nm² at 2.75–2.76 Å", "structure": {"cell_A": [[0.0, 6.287, 0.0], [-14.519, 0.0, 0.0], [0.0, 0.0, 50.4]], "symbols": "S Hf S S Hf S S Hf S S Hf S S Hf S S Hf S S Hf S S Hf S S Hf S S Hf S S Hf S S Hf S S Hf S S Hf S S Hf S S Hf S S Hf S S Hf S S Hf S S Hf S S Hf S S Hf S S Hf S S Hf S S Hf S S Hf S S Hf S S Hf S S Hf S S Hf S S Hf S S Hf S Sn Ag Ag Ag Ag Ag Ag Sn Sn Ag Ag Ag Ag Ag Ag Sn Sn Ag Ag Ag Ag Ag Ag Sn Sn Ag Ag Ag Ag Ag Ag Sn Sn Ag Ag Ag Ag Ag Ag Sn Sn Ag Ag Ag Ag Ag Ag Sn Sn Ag Ag Ag Ag Ag Ag Sn Sn Ag Ag Ag Ag Ag Ag Sn Sn Ag Ag Ag Ag Ag Ag Sn", "substrate_atoms": 96, "positions_from_the_learned_potential_A": [[-9.08, 1.04, 7.07], [-10.89, 6.27, 8.5], [-10.89, 2.09, 9.94], [-9.07, 1.05, 12.95], [-10.89, -0.0, 14.38], [-10.89, 2.1, 15.82], [-9.07, 1.05, 18.83], [-10.89, -0.0, 20.27], [-10.89, 2.1, 21.71], [-9.07, 1.07, 24.65], [-10.88, 0.0, 26.06], [-10.9, 2.12, 27.48], [-10.89, 4.18, 7.07], [-12.71, 3.13, 8.5], [-12.71, 5.23, 9.94], [-10.89, 4.19, 12.95], [-12.7, 3.14, 14.38], [-12.7, 5.24, 15.82], [-10.89, 4.19, 18.83], [-12.7, 3.14, 20.27], [-12.7, 5.24, 21.71], [-10.89, 4.21, 24.63], [-12.73, 3.17, 26.04], [-12.68, 5.25, 27.57], [-5.45, 1.04, 7.07], [-7.27, 6.27, 8.5], [-7.26, 2.09, 9.94], [-5.44, 1.05, 12.95], [-7.26, -0.0, 14.38], [-7.26, 2.1, 15.82], [-5.44, 1.05, 18.83], [-7.26, -0.0, 20.27], [-7.26, 2.1, 21.71], [-5.44, 1.05, 24.66], [-7.26, 0.0, 26.06], [-7.25, 2.12, 27.48], [-7.26, 4.18, 7.07], [-9.08, 3.13, 8.5], [-9.08, 5.23, 9.94], [-7.26, 4.19, 12.95], [-9.07, 3.14, 14.38], [-9.07, 5.24, 15.82], [-7.26, 4.19, 18.83], [-9.07, 3.14, 20.27], [-9.07, 5.24, 21.71], [-7.25, 4.21, 24.63], [-9.07, 3.19, 26.05], [-9.07, 5.26, 27.56], [-1.82, 1.04, 7.07], [-3.64, 6.27, 8.5], [-3.63, 2.09, 9.94], [-1.81, 1.05, 12.95], [-3.63, 6.29, 14.38], [-3.63, 2.1, 15.82], [-1.81, 1.05, 18.83], [-3.63, 6.29, 20.27], [-3.63, 2.1, 21.71], [-1.81, 1.05, 24.67], [-3.64, 0.03, 26.11], [-3.63, 2.13, 27.53], [-3.63, 4.18, 7.07], [-5.45, 3.13, 8.5], [-5.45, 5.23, 9.94], [-3.63, 4.19, 12.95], [-5.44, 3.14, 14.38], [-5.44, 5.24, 15.82], [-3.63, 4.19, 18.83], [-5.44, 3.14, 20.27], [-5.44, 5.24, 21.71], [-3.61, 4.24, 24.65], [-5.42, 3.17, 26.04], [-5.47, 5.25, 27.57], [-12.71, 1.04, 7.07], [-0.01, 6.27, 8.5], [-0.0, 2.09, 9.94], [-12.7, 1.05, 12.95], [0.0, 0.0, 14.38], [-0.0, 2.1, 15.82], [-12.7, 1.05, 18.83], [0.0, 0.0, 20.27], [-0.0, 2.1, 21.71], [-12.71, 1.05, 24.66], [-14.51, 0.03, 26.11], [-14.52, 2.13, 27.53], [-0.0, 4.18, 7.07], [-1.82, 3.13, 8.5], [-1.82, 5.23, 9.94], [-0.0, 4.19, 12.95], [-1.81, 3.14, 14.38], [-1.81, 5.24, 15.82], [-0.0, 4.19, 18.83], [-1.81, 3.14, 20.27], [-1.81, 5.24, 21.71], [-0.01, 4.24, 24.65], [-1.81, 3.16, 26.05], [-1.81, 5.25, 27.57], [-4.25, 5.26, 43.33], [-4.25, 2.11, 43.08], [-1.83, 0.48, 42.56], [-1.83, 3.74, 42.56], [-4.25, 0.48, 40.78], [-4.25, 3.74, 40.78], [-1.83, 5.26, 40.06], [-1.83, 2.11, 40.09], [-4.25, 5.26, 38.3], [-4.25, 2.12, 38.32], [-1.83, 0.54, 37.53], [-1.83, 3.69, 37.53], [-4.25, 0.55, 35.86], [-4.25, 3.68, 35.86], [-1.83, 5.26, 35.07], [-1.83, 2.12, 35.09], [-4.25, 5.25, 33.31], [-4.25, 2.11, 33.34], [-1.83, 0.53, 32.62], [-1.83, 3.69, 32.61], [-4.26, 0.58, 30.85], [-4.25, 3.64, 30.85], [-1.82, 5.25, 30.21], [-1.82, 2.1, 30.18], [-9.09, 5.26, 43.33], [-9.09, 2.11, 43.08], [-6.67, 0.48, 42.56], [-6.67, 3.74, 42.56], [-9.09, 0.48, 40.78], [-9.09, 3.74, 40.78], [-6.67, 5.26, 40.06], [-6.67, 2.11, 40.09], [-9.09, 5.26, 38.3], [-9.09, 2.12, 38.32], [-6.67, 0.54, 37.53], [-6.67, 3.69, 37.53], [-9.09, 0.55, 35.86], [-9.09, 3.68, 35.86], [-6.67, 5.26, 35.07], [-6.67, 2.12, 35.09], [-9.09, 5.26, 33.32], [-9.1, 2.12, 33.34], [-6.68, 0.52, 32.62], [-6.68, 3.7, 32.62], [-9.08, 0.56, 30.85], [-9.09, 3.67, 30.84], [-6.62, 5.24, 30.18], [-6.7, 2.11, 30.18], [-13.93, 5.26, 43.33], [-13.93, 2.11, 43.08], [-11.51, 0.48, 42.56], [-11.51, 3.74, 42.56], [-13.93, 0.48, 40.78], [-13.93, 3.74, 40.78], [-11.51, 5.26, 40.06], [-11.51, 2.11, 40.09], [-13.93, 5.26, 38.3], [-13.93, 2.12, 38.32], [-11.51, 0.54, 37.53], [-11.51, 3.69, 37.53], [-13.93, 0.55, 35.86], [-13.93, 3.68, 35.86], [-11.51, 5.26, 35.07], [-11.51, 2.12, 35.09], [-13.93, 5.25, 33.31], [-13.93, 2.11, 33.34], [-11.5, 0.52, 32.62], [-11.5, 3.71, 32.61], [-13.91, 0.58, 30.85], [-13.92, 3.64, 30.85], [-11.55, 5.26, 30.16], [-11.47, 2.11, 30.19]], "relaxed_positions_A": [[-9.08, 1.04, 7.07], [-10.89, 6.27, 8.5], [-10.89, 2.09, 9.94], [-9.07, 1.05, 12.95], [-10.89, 0.0, 14.38], [-10.89, 2.1, 15.82], [-9.07, 1.05, 18.83], [-10.89, 0.0, 20.27], [-10.89, 2.1, 21.71], [-9.07, 1.06, 24.67], [-10.88, -0.0, 26.08], [-10.9, 2.11, 27.52], [-10.89, 4.18, 7.07], [-12.71, 3.13, 8.5], [-12.71, 5.23, 9.94], [-10.89, 4.19, 12.95], [-12.7, 3.14, 14.38], [-12.7, 5.24, 15.82], [-10.89, 4.19, 18.83], [-12.7, 3.14, 20.27], [-12.7, 5.24, 21.71], [-10.89, 4.2, 24.65], [-12.72, 3.16, 26.06], [-12.67, 5.24, 27.6], [-5.45, 1.04, 7.07], [-7.27, 6.27, 8.5], [-7.26, 2.09, 9.94], [-5.44, 1.05, 12.95], [-7.26, 0.0, 14.38], [-7.26, 2.1, 15.82], [-5.44, 1.05, 18.83], [-7.26, 0.0, 20.27], [-7.26, 2.1, 21.71], [-5.44, 1.04, 24.67], [-7.26, -0.0, 26.08], [-7.25, 2.11, 27.52], [-7.26, 4.18, 7.07], [-9.08, 3.13, 8.5], [-9.08, 5.23, 9.94], [-7.26, 4.19, 12.95], [-9.07, 3.14, 14.38], [-9.07, 5.24, 15.82], [-7.26, 4.19, 18.83], [-9.07, 3.14, 20.27], [-9.07, 5.24, 21.71], [-7.25, 4.2, 24.65], [-9.07, 3.18, 26.07], [-9.07, 5.25, 27.58], [-1.82, 1.04, 7.07], [-3.64, 6.27, 8.5], [-3.63, 2.09, 9.94], [-1.81, 1.05, 12.95], [-3.63, 6.29, 14.38], [-3.63, 2.1, 15.82], [-1.81, 1.05, 18.83], [-3.63, 6.29, 20.27], [-3.63, 2.1, 21.71], [-1.81, 1.04, 24.69], [-3.64, 0.03, 26.13], [-3.64, 2.12, 27.55], [-3.63, 4.18, 7.07], [-5.45, 3.13, 8.5], [-5.45, 5.23, 9.94], [-3.63, 4.19, 12.95], [-5.44, 3.14, 14.38], [-5.44, 5.24, 15.82], [-3.63, 4.19, 18.83], [-5.44, 3.14, 20.27], [-5.44, 5.24, 21.71], [-3.62, 4.22, 24.68], [-5.43, 3.16, 26.06], [-5.47, 5.24, 27.6], [-12.71, 1.04, 7.07], [-0.01, 6.27, 8.5], [-0.0, 2.09, 9.94], [-12.7, 1.05, 12.95], [0.0, 0.0, 14.38], [0.0, 2.1, 15.82], [-12.7, 1.05, 18.83], [0.0, 0.0, 20.27], [0.0, 2.1, 21.71], [-12.71, 1.04, 24.67], [-14.51, 0.03, 26.13], [-14.51, 2.12, 27.55], [-0.0, 4.18, 7.07], [-1.82, 3.13, 8.5], [-1.82, 5.23, 9.94], [0.0, 4.19, 12.95], [-1.81, 3.14, 14.38], [-1.81, 5.24, 15.82], [0.0, 4.19, 18.83], [-1.81, 3.14, 20.27], [-1.81, 5.24, 21.71], [-0.01, 4.22, 24.68], [-1.81, 3.15, 26.08], [-1.81, 5.24, 27.61], [-4.25, 5.27, 43.37], [-4.25, 2.12, 43.12], [-1.82, 0.49, 42.6], [-1.83, 3.75, 42.6], [-4.25, 0.49, 40.82], [-4.25, 3.75, 40.82], [-1.83, 5.26, 40.1], [-1.83, 2.12, 40.13], [-4.25, 5.26, 38.34], [-4.25, 2.12, 38.36], [-1.83, 0.55, 37.57], [-1.83, 3.69, 37.57], [-4.25, 0.55, 35.9], [-4.25, 3.69, 35.9], [-1.83, 5.26, 35.11], [-1.83, 2.12, 35.13], [-4.26, 5.27, 33.29], [-4.25, 2.12, 33.41], [-1.83, 0.53, 32.63], [-1.83, 3.72, 32.63], [-4.27, 0.64, 30.9], [-4.26, 3.62, 30.91], [-1.83, 5.28, 30.22], [-1.83, 2.14, 30.26], [-9.09, 5.27, 43.37], [-9.09, 2.12, 43.12], [-6.66, 0.49, 42.6], [-6.67, 3.75, 42.6], [-9.09, 0.49, 40.82], [-9.09, 3.75, 40.82], [-6.67, 5.26, 40.1], [-6.67, 2.12, 40.13], [-9.09, 5.26, 38.34], [-9.09, 2.12, 38.36], [-6.67, 0.55, 37.57], [-6.67, 3.69, 37.57], [-9.09, 0.55, 35.9], [-9.09, 3.69, 35.9], [-6.67, 5.26, 35.11], [-6.67, 2.12, 35.13], [-9.09, 5.26, 33.32], [-9.09, 2.12, 33.4], [-6.69, 0.53, 32.62], [-6.68, 3.71, 32.63], [-9.09, 0.6, 30.89], [-9.09, 3.65, 30.88], [-6.61, 5.26, 30.19], [-6.71, 2.12, 30.21], [-13.93, 5.27, 43.37], [-13.93, 2.12, 43.12], [-11.5, 0.49, 42.6], [-11.51, 3.75, 42.6], [-13.92, 0.49, 40.82], [-13.93, 3.75, 40.82], [-11.51, 5.26, 40.1], [-11.51, 2.12, 40.13], [-13.93, 5.26, 38.34], [-13.93, 2.12, 38.36], [-11.51, 0.55, 37.57], [-11.51, 3.69, 37.57], [-13.93, 0.55, 35.9], [-13.93, 3.69, 35.9], [-11.51, 5.26, 35.11], [-11.51, 2.12, 35.13], [-13.91, 5.27, 33.29], [-13.93, 2.12, 33.41], [-11.48, 0.53, 32.62], [-11.49, 3.71, 32.62], [-13.9, 0.64, 30.9], [-13.91, 3.62, 30.91], [-11.56, 5.26, 30.19], [-11.46, 2.12, 30.21]], "largest_force_eV_per_A": 0.013}, "notes_on_the_results": {"warnings": ["The Fermi level has reached r²SCAN's own conduction band, whose carriers hold it back, so the barriers are less sure. The edges are read just behind the relaxed atoms."]}, "run_times": ["structure search with the learned potential PET-MAD and D3 (168 atoms): 198 s on 16 vCPUs (AMD EPYC).", "r²SCAN+rVV10 potentials and edges of a bulk crystal in our DFT code (3 atoms): 5 s on 16 vCPUs (AMD EPYC).", "HSE06 band edges of a bulk crystal in our DFT code (3 atoms): 8 s on 16 vCPUs (AMD EPYC).", "r²SCAN+rVV10 relaxation of a slab in our DFT code, 3 runs (72 to 168 atoms): 46 to 1,240 s each on 16 vCPUs (AMD EPYC, Intel Xeon).", "r²SCAN+rVV10 single point of a slab in our DFT code (168 atoms): 296 s on 60 vCPUs (Intel Xeon).", "r²SCAN+rVV10 single point of a slab in our DFT code, 2 runs (72 to 96 atoms): 49 to 64 s each on 16 vCPUs (AMD EPYC)."]}